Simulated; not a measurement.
{"material": "amorphous Mn₆₆Ta₁₈Si₁₆", "family": "amorphous alloys with manganese", "design": {"base": "Mn", "second": "Ta", "second_percent": 18, "third": "Si", "third_percent": 16, "fourth": null, "fourth_percent": 0}, "nominal_atomic_percent": {"Mn": 66.0, "Si": 16.0, "Ta": 18.0}, "method": "One cell of this glass, which learned potentials quenched from the melt and DFT then relaxed. One cell's values scatter about the glass's. So fast a quench leaves more disorder than a real glass has, and the composition may really crystallise or unmix. VASP then calculated the cells in r²SCAN at one k-point, with collinear spin from a ferromagnetic start. A cell counts as relaxed if no force is over 0.15 eV/Å. A learned potential proposes how the ions follow a strain, and directions in which it slides are pinned. That can leave one cell's modulus a fifth too high. The moduli are Voigt's averages, an upper bound. Neighbours are counted within the mean of their solid-angle shells, and their means are over the atoms. The mean bond length averages each kind of bond's median. The formation energy is from the elements' crystals and molecules, whose runs had their own cutoff and k-meshes, with no correction. Manganese's is antiferromagnetic γ-Mn, which r²SCAN put 0.12 eV per atom below the one collinear state that was tried of its real form, α-Mn.", "check_against_measurements": {"summary": "No magnetisation of this sort of alloy was compared with measurement. The spins were held collinear, and each calculation started from a ferromagnet. No other arrangement was tried, so this may not be even the calculation's own lowest state. A real alloy of this sort may be non-collinear, a spin glass or not ferromagnetic at all, so its magnetisation may be far lower, and its density and stiffness may differ with that.", "properties": {}}, "caution": "Some of these results are doubtful; see the notes after them.", "atoms_in_the_cell": {"Mn": 66, "Si": 16, "Ta": 18}, "density_g_per_cm3": 8.59, "mean_coordination": 12.4, "mean_bond_length_angstrom": 2.73, "formation_energy_ev_per_atom": -0.027, "failures": ["It gave no elastic constants. The learned potential, which proposes the ions' moves, kept sliding into other minima.", "The run was lost."], "structure_from_the_learned_potential": {"cubic_cell_side_angstrom": 11.181, "positions_angstrom": {"Mn": [[9.089, 1.222, 0.907], [8.709, 0.339, 7.887], [4.958, 4.458, 0.119], [2.604, 2.089, 0.808], [2.226, 6.985, 9.578], [6.829, 10.067, 3.309], [1.066, 2.273, 8.966], [0.556, 8.518, 2.075], [9.374, 4.05, 4.735], [5.12, 3.309, 4.215], [0.4, 0.621, 10.957], [0.232, 1.403, 2.162], [9.762, 1.702, 9.686], [3.621, 5.197, 8.912], [0.345, 10.719, 3.673], [0.837, 9.138, 10.331], [7.891, 3.044, 8.779], [4.237, 10.991, 1.717], [0.511, 8.117, 4.553], [5.684, 8.862, 1.168], [5.169, 2.326, 1.924], [10.461, 3.912, 9.16], [5.415, 2.743, 8.684], [10.782, 6.642, 9.39], [7.794, 9.287, 7.155], [9.539, 8.968, 3.437], [2.695, 0.06, 10.27], [1.405, 4.592, 10.426], [3.095, 8.343, 5.497], [7.098, 4.911, 4.836], [10.103, 5.154, 0.587], [8.327, 5.008, 2.582], [2.783, 3.484, 7.567], [8.214, 7.339, 8.689], [9.62, 8.0, 10.817], [3.33, 1.003, 8.275], [10.517, 10.264, 1.333], [6.604, 0.679, 1.468], [10.965, 5.649, 3.141], [9.824, 1.535, 4.968], [7.027, 7.338, 3.031], [2.552, 6.049, 6.354], [4.918, 4.594, 6.614], [1.587, 10.15, 5.746], [3.565, 10.948, 6.264], [0.375, 3.691, 6.487], [7.38, 0.876, 10.197], [2.523, 9.553, 3.439], [6.816, 6.775, 6.434], [9.869, 3.213, 2.35], [1.585, 1.533, 6.184], [4.279, 7.012, 7.453], [0.131, 5.784, 5.505], [0.733, 6.728, 0.649], [4.585, 8.694, 3.317], [6.144, 4.707, 2.449], [9.024, 6.502, 4.513], [9.022, 0.128, 3.119], [9.895, 9.054, 8.546], [9.575, 7.583, 6.474], [5.407, 9.111, 5.893], [1.269, 4.188, 1.925], [5.358, 10.003, 10.422], [4.802, 7.173, 10.291], [3.004, 5.785, 0.507], [9.757, 10.585, 10.222]], "Si": [[11.084, 2.912, 0.213], [4.849, 6.694, 1.788], [9.387, 7.144, 1.933], [1.775, 10.773, 1.447], [1.072, 5.272, 8.083], [7.74, 8.568, 4.99], [7.642, 9.789, 9.45], [4.349, 2.162, 6.321], [5.934, 8.398, 8.35], [3.299, 2.98, 9.865], [7.648, 0.136, 5.494], [9.799, 2.427, 7.321], [3.629, 4.135, 2.378], [4.962, 1.252, 10.762], [0.396, 3.137, 4.066], [8.697, 5.255, 9.825]], "Ta": [[5.896, 0.153, 7.754], [6.291, 5.344, 8.826], [0.606, 10.963, 8.235], [7.199, 6.557, 0.41], [7.549, 2.421, 3.322], [2.593, 1.412, 3.442], [2.706, 4.042, 4.932], [3.131, 8.551, 0.603], [7.087, 2.724, 6.318], [5.217, 0.524, 4.356], [2.358, 6.702, 3.088], [10.088, 10.04, 5.885], [4.809, 6.329, 4.599], [7.537, 3.355, 0.302], [3.368, 9.283, 8.599], [9.002, 5.146, 7.159], [0.886, 8.079, 7.373], [8.053, 9.586, 1.002]]}}, "structure_relaxed_by_dft": {"cubic_cell_side_angstrom": 11.233, "positions_angstrom": {"Mn": [[9.232, 1.34, 0.804], [8.781, 0.425, 7.868], [4.997, 4.032, 11.129], [2.548, 2.173, 0.765], [2.38, 7.162, 9.526], [7.028, 9.923, 3.34], [1.095, 2.25, 9.093], [0.741, 8.619, 2.133], [9.447, 3.883, 4.896], [5.09, 3.395, 4.305], [0.377, 0.606, 10.93], [0.334, 1.469, 2.11], [9.816, 1.787, 9.667], [3.713, 5.027, 9.004], [0.433, 10.909, 3.923], [0.869, 9.246, 10.501], [7.798, 3.179, 8.819], [4.263, 11.062, 1.634], [0.51, 8.105, 4.73], [5.828, 8.946, 1.146], [5.099, 2.341, 2.018], [10.464, 4.016, 9.169], [5.379, 2.572, 8.65], [10.729, 6.612, 9.24], [7.868, 9.342, 7.212], [9.661, 8.98, 3.385], [2.744, 0.022, 10.363], [1.499, 4.534, 10.439], [3.083, 8.302, 5.567], [7.058, 4.904, 4.835], [10.09, 5.175, 0.552], [8.36, 5.038, 2.671], [2.76, 3.399, 7.501], [7.879, 7.506, 9.108], [9.875, 7.964, 11.169], [3.171, 0.869, 7.949], [10.612, 10.453, 1.461], [6.778, 0.555, 1.483], [11.051, 5.998, 3.031], [9.975, 1.371, 5.375], [6.879, 7.314, 3.29], [2.607, 5.945, 6.35], [5.003, 4.522, 6.654], [1.468, 10.153, 6.276], [3.619, 10.937, 5.591], [0.351, 3.548, 6.538], [7.279, 1.024, 10.111], [2.51, 9.756, 3.565], [6.882, 6.91, 6.555], [9.904, 3.288, 2.382], [1.533, 1.425, 5.964], [4.412, 7.014, 7.562], [0.057, 5.775, 5.789], [0.977, 6.718, 0.541], [4.633, 8.843, 3.374], [5.946, 4.744, 2.412], [9.111, 6.483, 4.573], [9.059, 0.296, 3.197], [9.966, 9.136, 8.657], [9.616, 7.575, 6.766], [5.663, 9.247, 5.71], [1.233, 4.145, 2.013], [5.258, 10.265, 10.327], [4.965, 7.375, 10.219], [3.26, 5.726, 0.434], [9.748, 10.626, 10.308]], "Si": [[0.05, 2.908, 0.211], [4.833, 6.864, 1.941], [9.059, 7.18, 2.012], [1.828, 10.934, 1.405], [1.196, 5.246, 8.162], [8.007, 8.549, 5.086], [7.578, 10.015, 9.427], [4.303, 2.043, 6.129], [5.859, 8.785, 8.207], [3.306, 2.679, 9.79], [7.725, 11.228, 5.573], [9.562, 2.655, 7.298], [3.59, 4.127, 2.406], [4.987, 1.409, 11.066], [0.378, 2.86, 4.099], [8.655, 5.319, 9.886]], "Ta": [[5.874, 0.176, 7.571], [6.257, 5.238, 8.963], [0.587, 11.053, 8.402], [7.095, 6.306, 0.521], [7.508, 2.546, 3.226], [2.792, 1.604, 3.403], [2.59, 4.051, 4.867], [3.104, 8.64, 0.661], [7.056, 2.576, 6.216], [5.555, 0.655, 4.191], [2.437, 6.614, 3.11], [10.138, 10.066, 5.934], [4.801, 6.378, 4.765], [7.579, 3.432, 0.319], [3.358, 9.497, 8.3], [8.76, 5.171, 7.183], [0.906, 8.033, 7.45], [8.222, 9.671, 0.943]]}}, "notes_on_the_results": {"known_limit": "This method's moduli of metallic glasses are probably too high for r²SCAN, because DFT's stresses are taken along the ions' moves that a learned potential proposes. "}, "run_times": ["melt and quench on the learned potential PET-OMat-S 1.0 (with VASP's single points, to correct its pressure), 4 runs (100 atoms): 4,941 to 10,883 s each on 16 vCPUs (AMD EPYC, Intel Xeon).", "r²SCAN relaxation in VASP, 4 runs (100 atoms): 18,446 to 33,565 s each on 16 vCPUs (AMD EPYC, Intel Xeon).", "a step, with no result, 4 runs: 1,666 to 4,248 s each on 16 vCPUs (AMD EPYC, Intel Xeon)."]}